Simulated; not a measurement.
{"series": "Selective deposition: Ru(tmm)(CO)₃ [tricarbonyl(trimethylenemethane)ruthenium] on a layer of benzotriazole on each surface", "what_changes": "the surface", "about": "These values are gathered from the members' own records, and the series may have further members that aren't given here. A pair of members is compared in the methods that have both. The methods disagree on it if two put it in opposite orders, each by more than any stated margin, and it's otherwise too close to tell if one is within that margin. Signs are counted likewise. A percentage is null where the mean size is within the margin. Agreement between methods doesn't show that they're right.", "quantities": [{"quantity": "the whole precursor's adsorption energy on the full layer, in eV", "methods_and_checks": ["Plane-wave PAW DFT on slabs in the DFT code. Learned potentials proposed the structures, r²SCAN+rVV10 converged them, and any other method is a single point on those. Energies have no zero-point terms. Each member has the fastest of its searched reactions, by transition-state theory at 250 °C and 10 Pa, so the sort can change along the series. A product can fall back until its by-product leaves, or until a further step uses it up, which is assumed to take a second. An H atom that splits off an arriving molecule on a metal is assumed not to return. The layer is one packing in a small periodic cell, on an ideal slab, and a missing molecule repeats in every cell. A real layer has a range of gaps, and boundaries and dirt, and can spread aside to make room. A co-reactant can also change it, as by hydrolysing a silane's remaining ligands. So these numbers don't say whether a real film grows. No barrier in a layer has been checked against a measurement. Forty cases on layers were searched again, from another seed and with twice the effort. In r²SCAN+rVV10, 76 bound states moved by 0.06 eV on average (5% of the binding), and three were lower by 0.2 to 0.9 eV. 126 reactions' tops moved by 0.15 eV (13% of their mean distance from the gas's level): 12 were lower by 0.2 to 1.3 eV, and 14 higher by 0.2 to 1.0. So the fastest rate at 250 °C moved over a hundredfold on 17 of 75 faces. Both searches share their potentials and their rules for sites, and can miss the same path. These are calculated steps on ideal slabs, and no forecast of whether or where a film grows, even where the methods agree. A rule that we built on such steps called 22 of 50 published cases of selective deposition rightly (44%), where always saying “no selectivity” gets 25."], "members": [{"member": "amorphous Si₃N₄ with 4.3 NH₂ and 4.3 NH per nm²", "r²SCAN+rVV10": -0.61, "rev-vdW-DF2": -0.51, "optB88-vdW": -0.78, "HSE06-D3(BJ)": -0.63, "ωB97M-V": -0.68}, {"member": "bare Ru(0001)", "r²SCAN+rVV10": -0.83, "rev-vdW-DF2": -0.66, "optB88-vdW": -0.88}]}, {"quantity": "the energy of the fastest reaction's top on the full layer, from the reactants, in eV"}, {"quantity": "the whole precursor's adsorption energy on the layer with one molecule missing, in eV", "methods_and_checks": ["Plane-wave PAW DFT on slabs in the DFT code. Learned potentials proposed the structures, r²SCAN+rVV10 converged them, and any other method is a single point on those. Energies have no zero-point terms. Each member has the fastest of its searched reactions, by transition-state theory at 250 °C and 10 Pa, so the sort can change along the series. A product can fall back until its by-product leaves, or until a further step uses it up, which is assumed to take a second. An H atom that splits off an arriving molecule on a metal is assumed not to return. The layer is one packing in a small periodic cell, on an ideal slab, and a missing molecule repeats in every cell. A real layer has a range of gaps, and boundaries and dirt, and can spread aside to make room. A co-reactant can also change it, as by hydrolysing a silane's remaining ligands. So these numbers don't say whether a real film grows. No barrier in a layer has been checked against a measurement. Forty cases on layers were searched again, from another seed and with twice the effort. In r²SCAN+rVV10, 76 bound states moved by 0.06 eV on average (5% of the binding), and three were lower by 0.2 to 0.9 eV. 126 reactions' tops moved by 0.15 eV (13% of their mean distance from the gas's level): 12 were lower by 0.2 to 1.3 eV, and 14 higher by 0.2 to 1.0. So the fastest rate at 250 °C moved over a hundredfold on 17 of 75 faces. Both searches share their potentials and their rules for sites, and can miss the same path. These are calculated steps on ideal slabs, and no forecast of whether or where a film grows, even where the methods agree. A rule that we built on such steps called 22 of 50 published cases of selective deposition rightly (44%), where always saying “no selectivity” gets 25."], "members": [{"member": "amorphous Si₃N₄ with 4.3 NH₂ and 4.3 NH per nm²", "r²SCAN+rVV10": -0.74, "rev-vdW-DF2": -0.61, "optB88-vdW": -0.94, "HSE06-D3(BJ)": -0.75, "ωB97M-V": -0.82}, {"member": "bare Ru(0001)", "r²SCAN+rVV10": -3.78, "rev-vdW-DF2": -3.09, "optB88-vdW": -2.83}]}, {"quantity": "the energy of the fastest reaction's top on the layer with one molecule missing, from the reactants, in eV"}]}